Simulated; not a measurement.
{"property": "local vibrational modes of a defect", "host": "α-quartz SiO₂", "formula": "SiO2", "defect": "B on a site of Si paired with Ga on a site of Si", "symbol": "B_Si–Ga_Si", "charge": "-1", "space_group_of_the_host": "P3_221", "series": ["Local modes of B on a site of Si paired with another defect, in α-quartz SiO₂", "Local modes of B_Si–Ga_Si in α-quartz SiO₂, by charge", "Local modes of B_Si–Ga_Si(-1) across hosts"], "method": "Every value is calculated by DFT, and not measured, in the plane-wave PAW program VASP 6.6.1, and is in the meta-GGA r²SCAN unless it's under another method's name. The cell has 72 sites, on the lattice of r²SCAN in our DFT code, with one mean-value k-point, a cutoff of 500 eV and the PAW files B_GW, Ga_d_GW, O_GW_new and Si. Its charge has a uniform background, and its forces no correction for that. Each run began with a rough one in PBEsol, from neutral atoms, whose mismatch in charge can set off a BRMIX warning there. The form and spin that it starts from were the lowest at this charge in HSE06, in a search of many sites, shapes and spins in our DFT code, on an earlier build, in which this charge is stable for some Fermi levels. That leaves out states whose carrier spreads into the host's bands. Such a search misses a lower form in about 4% of cases. r²SCAN relaxed that start, and moved the light atom (B#1) by ±0.02 Å along three axes. The other force constants began as the perfect supercell's in r²SCAN, with guessed springs for new bonds. Those that a local mode needs were then calculated, by further moves along it, until at least 95% of it lay along calculated moves. That analysis is by our own code. To compare methods, the screened hybrid HSE06 and the GGAs PBEsol and RPBE were each set to relax the defect in that cell, and to move it there along the highest of those modes, up to three (only the highest of a degenerate set), allowing for a small change in their shape. All keep that one lattice. Each method's own would change its values. There is no dispersion term, spin–orbit coupling, temperature or zero-point expansion of the lattice.", "lab_check": "For modes of heavier atoms, r²SCAN passed a check against 45 measured lines in semiconductors, with none in an oxide. It found no mode for one. Its harmonic values of the rest were 2.0% off on average and 9% at worst, and its changes between defects in one host were 8% off, with the right sign in 269 of the 270 that were over 3%. HSE06 was about 2% off, and PBEsol and RPBE 3 to 4% too low. Over both H and heavier atoms, 45 isotope shifts were 4.6% off. Most of the measured lines were read in abstracts, reviews and tables, and no mode in a gap of the host's bands was among them.", "known_error": "In 95 defects in oxides, nitrides and other crystals with wide gaps, a cell of about twice this size changed local modes by 0.5% on average and 2.6% at most, but for one that relaxed otherwise. A 2×2×2 k-mesh changed those of about 120 defects by 0.2% on average and 3% at most. Harder PAW files at 950 eV changed 115 defects' modes by 0.5% on average and 7% at most. Moving every atom changed three defects' by at most 0.2%. A mode near a band's edge can count as local in one cell and not in another, and one can be missed if it's weakly localised, above all in a gap, or if it lies mostly on a displaced neighbour. Under 1,000 cm⁻¹ HSE06's values, which come from its forces, are now and then rough. ", "definitions": "A local mode here lies outside the perfect crystal's phonon bands (over 1% above their top, or in a gap and 2.5% clear of them), and has at least 30% of its kinetic energy on the light atoms and their neighbours. The defect's other atoms may have modes of their own, which are given apart, and only where they were calculated and lie over 2% above the bands. The point group is that of the atoms within about 3 Å of the defect, to 0.05 Å. Modes that it makes degenerate are given as one, at their mean, since the cell's shape and its k-points can split them, and can lower the point group too. Wavenumbers are harmonic unless they're called anharmonic, and are for each element's commonest isotope. Whether a mode shows in infrared absorption or Raman scattering isn't calculated. A light atom's force constants and own wavenumbers are with every other atom held, along its three principal axes, and aren't lines of a spectrum. Its quartiles are those of the wavenumbers among which its kinetic energy along that axis is shared once all atoms move. Inside the host's bands these are rough, since they rest mostly on the perfect crystal's force constants, and are no sharp lines. A small v is a vacancy.", "structure_in_r²SCAN": {"shape": "One Ga lies on a 4-fold site of Si, with 4 O at 1.79 to 1.90 Å. One B lies on a 4-fold site of Si, with 4 O at 1.44 to 1.51 Å. Those two atoms are 3.13 Å apart.", "point_group": "C1", "atoms_Å": {"B#1": "0.000 0.000 0.000", "O#2": "1.360 0.106 0.447", "O#3": "-0.450 1.227 -0.627", "O#4": "-0.872 -0.536 1.036", "O#5": "-0.173 -1.024 -1.097", "Ga#6": "0.990 -2.342 -1.819", "Si#7": "2.376 -0.337 1.599"}, "largest_force_left_eV/Å": 0.004}, "electrons_in_r²SCAN": {"net_spin_μB": 1, "moments_in_the_atoms'_spheres_μB": {"O#3": 0.09, "O#4": 0.12, "O#5": 0.66}, "least_gap_within_one_spin_at_the_k_point_eV": 1.19, "energies_of_other_net_spins_above_it_unrelaxed_eV": {"3 μB": 6.65}}, "top_of_the_host's_phonon_bands_in_r²SCAN": "1226 cm⁻¹, from the force constants of a perfect cell of 144 sites. Those lack the long-range field of the longest longitudinal optical waves, which may lie higher, or in a gap. Without that field a gap among the optical bands can also close, and a mode in it then isn't listed.", "local_modes": [{"r²SCAN_wavenumber_cm⁻¹": 913, "degeneracy": 1, "lies": "in the gap between the host's phonon bands, from 861 to 1062 cm⁻¹, but so near them that the longest longitudinal optical waves, which the cell lacks, may reach it", "shares_of_its_kinetic_energy": {"B#1": 0.46, "Si#7": 0.21, "O#2": 0.08, "O#3": 0.03}, "moves_for_a_longest_of_1": {"B#1": "-0.94 -0.05 -0.33", "O#2": "-0.07 0.16 -0.30", "O#3": "-0.04 0.10 -0.18", "O#4": "-0.07 0.01 0.10", "O#5": "0.11 0.07 0.10", "Si#7": "0.27 -0.13 0.30"}, "changes_of_bonds_with_those_moves": {"B#1–O#2": 0.86, "B#1–O#3": -0.22, "B#1–O#4": -0.24, "B#1–O#5": -0.52}, "direction_of_B#1's_move": "71° from the c axis", "isotopes_in_r²SCAN": [{"change": "¹⁰B in place of ¹¹B at B#1", "wavenumber_cm⁻¹": 932, "shift_cm⁻¹": 18.9}, {"change": "³⁰Si in place of ²⁸Si at Si#7", "wavenumber_cm⁻¹": 906, "shift_cm⁻¹": -6.5}], "by_method_cm⁻¹": {"r²SCAN": 913, "HSE06": 934, "PBEsol": 874, "RPBE": 871}, "methods'_range_as_%_of_their_mean": 7.1}], "light_atoms_in_r²SCAN": [{"atom": "B#1", "neighbours_Å": {"O#2": 1.436, "O#3": 1.449, "O#4": 1.456, "O#5": 1.511}, "principal_axes": [{"axis": "-0.95 0.09 -0.31", "force_constant_eV/Å²": 32.9, "own_wavenumber_cm⁻¹": 902, "quartiles_cm⁻¹": [910, 910, 1040]}, {"axis": "-0.27 -0.76 0.60", "force_constant_eV/Å²": 24.2, "own_wavenumber_cm⁻¹": 773, "quartiles_cm⁻¹": [550, 810, 840]}, {"axis": "-0.18 0.65 0.74", "force_constant_eV/Å²": 17.7, "own_wavenumber_cm⁻¹": 661, "quartiles_cm⁻¹": [640, 690, 730]}]}], "bonds_by_method_Å": {"mean from B#1 to O#2, O#3 and O#4": {"r²SCAN": 1.447, "HSE06": 1.436, "PBEsol": 1.459, "RPBE": 1.468}}, "host_crystal": {"primitive_cell_Å": ["4.9192 0.0000 0.0000", "-2.4596 4.2602 0.0000", "0.0000 0.0000 5.4160"], "supercell_matrices": {"72 sites": [[-1, -2, -1], [1, 2, -1], [2, 0, -1]]}}, "run_times": ["r²SCAN relaxation, force constants and local modes, in VASP, in the small cell (72 atoms): 6,762 s on 16 vCPUs (AMD EPYC).", "HSE06 relaxation and displacements, in VASP, in the small cell (72 atoms): 2,494 s on 32 vCPUs (AMD EPYC).", "PBEsol relaxation and displacements, in VASP, in the small cell (72 atoms): 707 s on 16 vCPUs (AMD EPYC).", "RPBE relaxation and displacements, in VASP, in the small cell (72 atoms): 745 s on 16 vCPUs (AMD EPYC).", "r²SCAN single point at another spin, in VASP, in the small cell (72 atoms): 187 s on 16 vCPUs (AMD EPYC)."]}